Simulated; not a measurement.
{"material": "P2/c MgWO₄(110) on I4/mmm SrO₂(001)", "family": "junctions of semiconductors and insulators", "design": {"substrate": "SrO2", "film": "MgWO4", "fit": 1}, "method": "One abrupt interface between two stoichiometric slabs in vacuum, at 0 K, with the film strained to the substrate. Indices are on the axes of each space group's standard setting. Each crystal was relaxed beforehand in r²SCAN+rVV10 in VASP. The learned potential PET-MAD ranked its faces and endings, and with D3 chose the arrangement, and but for magnetic metals and some other magnets set the film's thinning and inner displacements and each slab's far face, which DFT holds as they are. r²SCAN+rVV10 in our DFT code (PAW, 480 eV, dipole correction) relaxed up to 6 Å on each side of the interface, and the same atoms of each slab alone, for up to three pairs of endings. The values are those of the pair with the highest work of separation less the cost of its two cuts, which is the potential's less what the bare slabs gain in DFT. Band edges are those of the unstrained bulk crystals in HSE06, plus any spin–orbit shift from r²SCAN in VASP, lined up by the atoms' potentials in each slab's middle, and followed to the interface along any field there.", "check_against_measurements": {"summary": "The valence offsets were compared with published measurements on 103 pairs, whatever face was measured, and the conduction offsets on 40, many of them derived from measured gaps. They were 0.91 and 0.93 eV off (root mean square). Half of the valence offsets were within 0.38 eV, but 19 missed by over 1 eV, and the worst by 3.9 eV. Sorted afterwards, those with a face that is said to be made neutral by a partly filled plane, or with a warning of a field, did no better than predicting no change, and those with a gap of over 6 eV were about 1.2 eV off. The work and the dipole are unchecked. About a fifth of the library was added after this comparison: most of its magnets, ordered alloys and semimetals, every crystal of over 24 atoms, and those with Pr, Nd or a noble gas.", "properties": {"valence offset": {"bar": "missed, with a mean error in a change of 0.92 eV, against a bar of 0.35 and 1.76 for predicting no change", "least_change_taken_as_resolved": "0.95 eV"}, "conduction offset": {"bar": "missed, with a mean error in a change of 0.70 eV, against a bar of 0.35 and 1.42 for predicting no change", "least_change_taken_as_resolved": "0.95 eV"}}}, "known_limit": "Our DFT code often warns that a k-mesh, which is shifted off Γ, lacks the crystal's symmetry. For 107 bulk crystals with that warning, the HSE06 gaps were within 0.1 eV of VASP's. Its effect on the slabs is untested.", "warnings": ["Nothing tests how far the two crystals would react in time, or whether this interface could be grown. Other faces, endings or oxygen contents can give very different values."], "caution": "Some of these results are doubtful; see the notes after them.", "substrate": {"formula": "SrO2", "space_group": "I4/mmm", "lattice_lengths_A": [3.532, 3.532, 6.64], "face": "(001)", "cells_in_the_ending": 1, "outer_planes_before_relaxing": "O, Sr at 0.7 Å, O at 1.5 Å", "on_the_relaxed_bare_face": "each element's outermost atom lies at a depth of 0.0 Å for O and 0.8 Å for Sr", "hse06_gap_eV": 4.7, "r2scan_rvv10_gap_without_spin_orbit_coupling_eV": 3.46, "spin_orbit_coupling_included": true, "bare_ionisation_energy_eV": 5.97, "bare_electron_affinity_eV": 1.27}, "film": {"formula": "MgWO4", "space_group": "P2/c", "lattice_lengths_A": [4.658, 5.651, 4.908], "face": "(110)", "cells_in_the_ending": 1, "outer_planes_before_relaxing": "MgWO₂, O₂ at 0.8 Å, O₂ at 2.0 Å, MgWO₂ at 2.7 Å", "on_the_relaxed_bare_face": "each element's outermost atom lies at a depth of 0.0 Å for O, 1.2 Å for Mg and 1.2 Å for W", "note": "The lattice lengths are the unstrained crystal's, and the bare levels the strained film's.", "hse06_gap_eV": 4.81, "r2scan_rvv10_gap_without_spin_orbit_coupling_eV": 3.78, "spin_orbit_coupling_included": true, "bare_ionisation_energy_eV": 9.27, "bare_electron_affinity_eV": 4.46}, "fit": "2 cells of MgWO₄(110) on 6 of SrO₂(001), with [001] along [110], in 74.8 Å² and 252 atoms; the film is strained by +2.4% and +1.7% in the plane and −1.9% along its normal", "values": {"valence_offset_eV": -2.15, "conduction_offset_eV": -2.04, "work_of_separation_J_per_m2": 0.5, "shortest_distance_across_A": 1.91, "interface_dipole_eV": 1.15, "alignment": "staggered (type II), with the lower conduction edge in MgWO₄ and the higher valence edge in SrO₂"}, "standard_errors": {}, "definitions": {"valence_offset_eV": "The film's valence edge less the substrate's.", "conduction_offset_eV": "The film's conduction edge less the substrate's.", "work_of_separation_J_per_m2": "The energy to part the interface into two relaxed slabs, with the film still strained.", "shortest_distance_across_A": "The shortest distance between an atom of the substrate and one of the film.", "interface_dipole_eV": "How far joining raises the film's levels against the substrate's, from where a common vacuum level puts them."}, "search": ["the learned potential PET-MAD, with D3's dispersion, relaxed 32 placings of 2 pairs of endings, and has a work of separation of 0.50 J/m² for this one", "SrO₂ ends, before relaxing and in one cell of its face, in O, Sr at 0.7 Å, O at 1.5 Å", "MgWO₄ ends, before relaxing and in one cell of its face, in MgWO₂, O₂ at 0.8 Å, O₂ at 2.0 Å, MgWO₂ at 2.7 Å"], "other_endings": ["in the same DFT with MgWO₄ ending in O, O at 1.1 Å, MgWO₂ at 1.8 Å, MgWO₂ at 2.8 Å (the cut goes through a plane of O₂, and leaves it partly filled, with O), which ranks 0.43 J/m² behind: valence offset −3.41 eV, conduction offset −3.30 eV, dipole +0.09 eV and work of separation 0.24 J/m², with a bare ionisation energy of 9.47 eV for MgWO₄ and O–O nearest across (its joined cell's furthest atom, of O, moved 0.47 Å)"], "bonding": "shortest distance across 1.91 Å (Mg–O, the film's atom first); contacts within 1.17 times their covalent radii and 0.7 Å of both atoms' shortest: Mg–O 1.3 per nm² at 1.91 Å, O–Sr 5.3 per nm² at 2.46–2.83 Å", "structure": {"cell_A": [[3.532, 3.532, 0.0], [-10.595, 10.595, 0.0], [0.0, 0.0, 56.0]], "symbols": "O Sr O O Sr O O Sr O O Sr O O Sr O O Sr O O Sr O O Sr O O Sr O O Sr O O Sr O O Sr O O Sr O O Sr O O Sr O O Sr O O Sr O O Sr O O Sr O O Sr O O Sr O O Sr O O Sr O O Sr O O Sr O O Sr O O Sr O O Sr O O Sr O O Sr O O Sr O O Sr O O Sr O O Sr O O Sr O O Sr O O O Mg W O O O O W Mg O O O O Mg W O O O O W Mg O O O O Mg W O O O O W Mg O O O O Mg W O O O O W Mg O O O O Mg W O O O O W Mg O O O O Mg W O O O O W Mg O O O O Mg W O O O O W Mg O O O O Mg W O O O O W Mg O O O O Mg W O O O O W Mg O O O O Mg W O O O O W Mg O O O O Mg W O O O O W Mg O O O O Mg W O O O O W Mg O O", "substrate_atoms": 108, "positions_from_the_learned_potential_A": [[-3.54, 10.59, 7.24], [-5.3, 8.82, 8.04], [-3.53, 10.59, 8.75], [-5.31, 8.83, 10.59], [-3.54, 10.6, 11.34], [-5.3, 8.83, 12.08], [-7.06, 7.06, 13.91], [-5.3, 8.83, 14.66], [-7.06, 7.06, 15.4], [-5.3, 8.83, 17.23], [-7.06, 7.06, 17.98], [-5.3, 8.83, 18.72], [-7.06, 7.06, 20.55], [-5.29, 8.82, 21.27], [-7.06, 7.06, 22.02], [-5.35, 8.88, 23.71], [-6.99, 7.04, 24.52], [-5.2, 8.78, 25.18], [-7.07, 10.59, 7.24], [-5.3, 12.35, 8.04], [-7.07, 10.59, 8.75], [-5.31, 12.37, 10.59], [-7.07, 10.6, 11.34], [-5.3, 12.36, 12.08], [-7.06, 10.6, 13.91], [-5.3, 12.36, 14.66], [-7.06, 10.6, 15.4], [-5.3, 12.36, 17.23], [-7.06, 10.6, 17.98], [-5.3, 12.36, 18.72], [-7.06, 10.6, 20.55], [-5.31, 12.36, 21.32], [-7.1, 10.61, 22.03], [-5.31, 12.31, 23.91], [-7.02, 10.5, 24.62], [-5.26, 12.26, 25.41], [-0.0, 7.06, 7.24], [-1.77, 5.29, 8.04], [-0.0, 7.06, 8.75], [-1.78, 5.3, 10.59], [-0.0, 7.06, 11.34], [-1.77, 5.3, 12.08], [-3.53, 3.53, 13.91], [-1.77, 5.3, 14.66], [-3.53, 3.53, 15.4], [-1.77, 5.3, 17.23], [-3.53, 3.53, 17.98], [-1.77, 5.3, 18.72], [-3.53, 3.53, 20.55], [-1.76, 5.3, 21.18], [-3.52, 3.53, 22.04], [-1.66, 5.48, 25.24], [-3.24, 3.47, 26.04], [-2.16, 5.89, 26.57], [-3.54, 7.06, 7.24], [-1.77, 8.82, 8.04], [-3.53, 7.06, 8.75], [-1.78, 8.83, 10.59], [-3.54, 7.06, 11.34], [-1.77, 8.83, 12.08], [-3.53, 7.06, 13.91], [-1.77, 8.83, 14.66], [-3.53, 7.06, 15.4], [-1.77, 8.83, 17.23], [-3.53, 7.06, 17.98], [-1.77, 8.83, 18.72], [-3.53, 7.06, 20.55], [-5.26, 5.28, 21.39], [-3.45, 7.01, 22.04], [-5.3, 5.39, 23.87], [-3.44, 7.08, 24.6], [-5.13, 5.29, 25.34], [-7.07, 14.12, 7.24], [-8.83, 12.35, 8.04], [-7.07, 14.12, 8.75], [1.76, 1.77, 10.59], [3.53, 3.53, 11.34], [1.77, 1.77, 12.08], [0.0, 0.0, 13.91], [1.77, 1.77, 14.66], [0.0, 0.0, 15.4], [1.77, 1.77, 17.23], [0.0, 0.0, 17.98], [1.77, 1.77, 18.72], [0.0, 0.0, 20.55], [-8.83, 12.35, 21.3], [3.48, 3.56, 22.05], [-8.82, 12.25, 23.97], [-7.0, 13.99, 24.79], [-8.79, 12.25, 25.48], [-0.0, 3.52, 7.24], [1.76, 5.29, 8.04], [-0.0, 3.53, 8.75], [1.76, 5.3, 10.59], [-0.0, 3.53, 11.34], [1.77, 5.3, 12.08], [-0.0, 3.53, 13.91], [-1.77, 1.77, 14.66], [-0.0, 3.53, 15.4], [-1.77, 1.77, 17.23], [-0.0, 3.53, 17.98], [-1.77, 1.77, 18.72], [-0.0, 3.53, 20.55], [1.73, 5.33, 21.37], [-0.03, 3.56, 22.04], [-2.18, 2.19, 24.01], [0.01, 3.48, 24.57], [1.85, 5.09, 25.28], [-8.43, 9.83, 48.52], [-5.66, 6.34, 48.76], [-7.26, 8.41, 47.84], [-4.65, 5.24, 47.82], [-7.36, 12.64, 47.42], [-5.47, 8.9, 47.3], [-4.32, 6.1, 46.27], [-4.59, 11.17, 46.22], [-5.01, 9.34, 45.64], [-7.81, 12.02, 45.6], [-3.35, 8.74, 45.45], [-7.14, 10.05, 45.47], [-5.92, 8.02, 44.67], [-6.16, 12.85, 44.62], [-5.28, 6.05, 44.44], [-8.01, 8.74, 44.45], [-4.9, 10.46, 43.91], [-8.7, 11.89, 43.73], [-7.54, 9.27, 42.8], [-2.5, 8.97, 42.65], [-2.92, 7.14, 42.09], [-5.67, 9.85, 42.11], [-6.54, 11.85, 41.92], [-5.0, 7.87, 41.92], [-9.12, 11.14, 41.1], [-4.05, 10.69, 41.09], [-8.46, 9.17, 40.91], [-5.91, 6.58, 40.93], [-2.79, 8.29, 40.36], [-6.58, 9.74, 40.22], [-5.41, 7.11, 39.27], [-5.67, 12.1, 39.13], [-6.09, 10.28, 38.57], [-3.54, 7.69, 38.58], [-4.41, 9.7, 38.39], [-8.17, 11.01, 38.39], [-6.99, 8.98, 37.58], [-1.92, 8.53, 37.57], [-6.33, 7.01, 37.39], [-9.08, 9.72, 37.4], [-5.96, 11.42, 36.84], [-4.45, 7.58, 36.69], [-8.58, 10.25, 35.75], [-3.54, 9.95, 35.6], [-3.96, 8.12, 35.04], [-6.71, 10.83, 35.05], [-7.58, 12.84, 34.87], [-6.04, 8.86, 34.87], [-4.86, 6.82, 34.05], [-5.09, 11.67, 34.04], [-9.5, 10.15, 33.86], [-6.95, 7.56, 33.88], [-3.83, 9.27, 33.31], [-7.62, 10.72, 33.17], [-6.44, 8.11, 32.23], [-6.77, 13.09, 32.05], [-7.16, 11.27, 31.53], [-4.58, 8.63, 31.58], [-5.48, 10.67, 31.39], [-3.97, 6.67, 31.28], [-8.03, 9.95, 30.53], [-3.02, 9.49, 30.51], [-7.4, 8.01, 30.47], [-4.89, 5.34, 30.35], [-6.95, 12.34, 29.74], [-5.62, 8.67, 29.7], [-4.44, 5.74, 28.67], [-4.32, 10.95, 28.6], [-5.21, 9.51, 28.18], [-7.85, 11.77, 28.01], [-4.06, 8.38, 27.4], [-6.69, 10.19, 27.38], [-3.14, 4.53, 48.52], [-0.36, 1.04, 48.76], [-1.97, 3.11, 47.84], [-9.95, 10.54, 47.82], [-2.07, 7.34, 47.42], [-0.18, 3.61, 47.3], [-9.62, 11.4, 46.27], [0.71, 5.88, 46.22], [0.29, 4.04, 45.64], [-2.52, 6.72, 45.6], [1.95, 3.44, 45.45], [-1.84, 4.75, 45.47], [-0.62, 2.72, 44.67], [-0.86, 7.55, 44.62], [0.02, 0.75, 44.44], [-2.72, 3.44, 44.45], [0.4, 5.16, 43.91], [-3.4, 6.6, 43.73], [-2.24, 3.98, 42.8], [2.8, 3.67, 42.65], [-8.21, 12.44, 42.09], [-0.37, 4.55, 42.11], [-1.24, 6.56, 41.92], [0.3, 2.58, 41.92], [-3.82, 5.84, 41.1], [1.25, 5.39, 41.09], [-3.16, 3.87, 40.91], [-0.61, 1.28, 40.93], [2.5, 2.99, 40.36], [-1.28, 4.44, 40.22], [-0.11, 1.82, 39.27], [-0.37, 6.81, 39.13], [-0.79, 4.98, 38.57], [1.76, 2.39, 38.58], [0.89, 4.4, 38.39], [-2.87, 5.72, 38.39], [-1.69, 3.68, 37.58], [-7.22, 13.83, 37.57], [-1.03, 1.71, 37.39], [-3.78, 4.42, 37.4], [-0.66, 6.13, 36.84], [0.84, 2.28, 36.69], [-3.28, 4.96, 35.75], [1.76, 4.65, 35.6], [1.34, 2.83, 35.04], [-1.41, 5.53, 35.05], [-2.28, 7.54, 34.87], [-0.75, 3.56, 34.87], [0.44, 1.53, 34.05], [0.21, 6.37, 34.04], [-4.2, 4.85, 33.86], [-1.65, 2.26, 33.88], [1.46, 3.97, 33.31], [-2.33, 5.42, 33.17], [-1.18, 2.78, 32.21], [-1.44, 7.75, 32.04], [-1.86, 5.92, 31.49], [0.72, 3.31, 31.56], [-0.19, 5.35, 31.3], [1.36, 1.36, 31.28], [-2.75, 4.6, 30.51], [2.29, 4.16, 30.38], [-2.06, 2.66, 30.31], [-10.12, 10.64, 30.27], [-1.82, 7.05, 29.74], [-0.18, 3.15, 29.7], [-9.59, 11.12, 28.65], [0.8, 5.63, 28.44], [0.61, 3.85, 28.23], [-2.93, 6.84, 28.06], [2.1, 3.02, 27.7], [-0.57, 3.63, 26.97]], "relaxed_positions_A": [[-3.54, 10.59, 7.24], [-5.3, 8.82, 8.04], [-3.53, 10.59, 8.75], [-5.31, 8.83, 10.59], [-3.54, 10.6, 11.34], [-5.3, 8.83, 12.08], [-7.06, 7.06, 13.91], [-5.3, 8.83, 14.66], [-7.06, 7.06, 15.4], [-5.3, 8.83, 17.23], [-7.06, 7.06, 17.98], [-5.3, 8.83, 18.72], [-7.06, 7.06, 20.55], [-5.29, 8.82, 21.26], [-7.07, 7.06, 22.03], [-5.36, 8.85, 23.73], [-7.0, 7.01, 24.53], [-5.2, 8.76, 25.21], [-7.07, 10.59, 7.24], [-5.3, 12.35, 8.04], [-7.07, 10.59, 8.75], [-5.31, 12.37, 10.59], [-7.07, 10.6, 11.34], [-5.3, 12.36, 12.08], [-7.06, 10.6, 13.91], [-5.3, 12.36, 14.66], [-7.06, 10.6, 15.4], [-5.3, 12.36, 17.23], [-7.06, 10.6, 17.98], [-5.3, 12.36, 18.72], [-7.06, 10.6, 20.55], [-5.3, 12.35, 21.32], [-7.12, 10.62, 22.03], [-5.31, 12.28, 23.9], [-7.02, 10.47, 24.6], [-5.29, 12.25, 25.4], [-0.0, 7.06, 7.24], [-1.77, 5.29, 8.04], [-0.0, 7.06, 8.75], [-1.78, 5.3, 10.59], [-0.0, 7.06, 11.34], [-1.77, 5.3, 12.08], [-3.53, 3.53, 13.91], [-1.77, 5.3, 14.66], [-3.53, 3.53, 15.4], [-1.77, 5.3, 17.23], [-3.53, 3.53, 17.98], [-1.77, 5.3, 18.72], [-3.53, 3.53, 20.55], [-1.77, 5.3, 21.15], [-3.52, 3.53, 22.04], [-1.67, 5.49, 25.12], [-3.25, 3.49, 25.91], [-2.17, 5.88, 26.46], [-3.54, 7.06, 7.24], [-1.77, 8.82, 8.04], [-3.53, 7.06, 8.75], [-1.78, 8.83, 10.59], [-3.54, 7.06, 11.34], [-1.77, 8.83, 12.08], [-3.53, 7.06, 13.91], [-1.77, 8.83, 14.66], [-3.53, 7.06, 15.4], [-1.77, 8.83, 17.23], [-3.53, 7.06, 17.98], [-1.77, 8.83, 18.72], [-3.53, 7.06, 20.55], [-5.26, 5.28, 21.38], [-3.44, 7.0, 22.03], [-5.31, 5.38, 23.85], [-3.46, 7.07, 24.52], [-5.16, 5.3, 25.34], [-7.07, 14.12, 7.24], [-8.83, 12.35, 8.04], [-7.07, 14.12, 8.75], [1.76, 1.77, 10.59], [3.53, 3.53, 11.34], [1.77, 1.77, 12.08], [0.0, 0.0, 13.91], [1.77, 1.77, 14.66], [0.0, 0.0, 15.4], [1.77, 1.77, 17.23], [0.0, 0.0, 17.98], [1.77, 1.77, 18.72], [0.0, 0.0, 20.55], [-8.83, 12.35, 21.27], [3.47, 3.57, 22.05], [-8.79, 12.23, 23.97], [-7.0, 13.99, 24.7], [-8.78, 12.23, 25.48], [-0.0, 3.52, 7.24], [1.76, 5.29, 8.04], [-0.0, 3.53, 8.75], [1.76, 5.3, 10.59], [-0.0, 3.53, 11.34], [1.77, 5.3, 12.08], [0.0, 3.53, 13.91], [-1.77, 1.77, 14.66], [0.0, 3.53, 15.4], [-1.77, 1.77, 17.23], [0.0, 3.53, 17.98], [-1.77, 1.77, 18.72], [0.0, 3.53, 20.55], [1.72, 5.33, 21.34], [-0.02, 3.54, 22.03], [-2.18, 2.17, 23.98], [0.01, 3.48, 24.48], [1.85, 5.05, 25.25], [-8.44, 9.85, 48.39], [-5.66, 6.36, 48.63], [-7.27, 8.43, 47.72], [-4.66, 5.26, 47.7], [-7.37, 12.66, 47.29], [-5.48, 8.93, 47.17], [-4.33, 6.13, 46.14], [-4.6, 11.2, 46.09], [-5.02, 9.36, 45.51], [-7.82, 12.04, 45.47], [-3.35, 8.76, 45.32], [-7.15, 10.07, 45.34], [-5.93, 8.04, 44.54], [-6.16, 12.87, 44.49], [-5.29, 6.07, 44.31], [-8.02, 8.76, 44.32], [-4.91, 10.48, 43.78], [-8.71, 11.92, 43.6], [-7.55, 9.3, 42.67], [-2.51, 8.99, 42.52], [-2.92, 7.16, 41.96], [-5.67, 9.87, 41.98], [-6.55, 11.88, 41.79], [-5.01, 7.9, 41.79], [-9.12, 11.16, 40.97], [-4.06, 10.71, 40.96], [-8.46, 9.19, 40.78], [-5.92, 6.6, 40.8], [-2.8, 8.31, 40.23], [-6.59, 9.76, 40.09], [-5.42, 7.14, 39.14], [-5.68, 12.13, 39.0], [-6.09, 10.3, 38.44], [-3.55, 7.71, 38.45], [-4.42, 9.72, 38.26], [-8.18, 11.04, 38.26], [-7.0, 9.0, 37.45], [-1.93, 8.55, 37.44], [-6.34, 7.03, 37.26], [-9.09, 9.74, 37.27], [-5.97, 11.45, 36.71], [-4.46, 7.6, 36.56], [-8.59, 10.28, 35.62], [-3.55, 9.97, 35.47], [-3.97, 8.15, 34.91], [-6.72, 10.85, 34.93], [-7.59, 12.86, 34.74], [-6.05, 8.88, 34.74], [-4.87, 6.85, 33.92], [-5.1, 11.69, 33.91], [-9.51, 10.17, 33.73], [-6.96, 7.58, 33.75], [-3.84, 9.29, 33.18], [-7.63, 10.74, 33.04], [-6.46, 8.13, 32.11], [-6.78, 13.11, 31.93], [-7.17, 11.3, 31.39], [-4.59, 8.68, 31.41], [-5.49, 10.7, 31.25], [-3.97, 6.71, 31.17], [-8.05, 9.97, 30.4], [-3.01, 9.54, 30.38], [-7.4, 8.03, 30.29], [-4.87, 5.39, 30.19], [-6.97, 12.37, 29.6], [-5.62, 8.7, 29.55], [-4.43, 5.84, 28.54], [-4.36, 11.01, 28.45], [-5.23, 9.55, 28.03], [-7.84, 11.81, 27.81], [-4.01, 8.45, 27.32], [-6.73, 10.2, 27.26], [-3.15, 4.56, 48.39], [-0.37, 1.06, 48.63], [-1.98, 3.14, 47.72], [-9.96, 10.56, 47.7], [-2.07, 7.36, 47.29], [-0.19, 3.63, 47.17], [-9.62, 11.42, 46.14], [0.7, 5.9, 46.09], [0.28, 4.06, 45.51], [-2.53, 6.74, 45.47], [1.94, 3.46, 45.32], [-1.85, 4.77, 45.34], [-0.63, 2.75, 44.54], [-0.87, 7.58, 44.49], [0.01, 0.78, 44.31], [-2.72, 3.47, 44.32], [0.39, 5.19, 43.78], [-3.41, 6.62, 43.6], [-2.25, 4.0, 42.67], [2.79, 3.69, 42.52], [-8.22, 12.46, 41.96], [-0.38, 4.57, 41.98], [-1.25, 6.58, 41.79], [0.29, 2.6, 41.79], [-3.83, 5.87, 40.97], [1.24, 5.42, 40.96], [-3.17, 3.89, 40.78], [-0.62, 1.3, 40.8], [2.5, 3.01, 40.23], [-1.29, 4.46, 40.09], [-0.12, 1.84, 39.14], [-0.38, 6.83, 39.0], [-0.8, 5.01, 38.44], [1.75, 2.41, 38.45], [0.88, 4.42, 38.26], [-2.88, 5.74, 38.26], [-1.7, 3.71, 37.45], [-7.23, 13.85, 37.44], [-1.04, 1.73, 37.26], [-3.79, 4.44, 37.27], [-0.67, 6.15, 36.71], [0.84, 2.3, 36.56], [-3.29, 4.98, 35.62], [1.75, 4.67, 35.47], [1.33, 2.85, 34.91], [-1.42, 5.55, 34.93], [-2.29, 7.56, 34.74], [-0.76, 3.58, 34.74], [0.43, 1.55, 33.92], [0.2, 6.4, 33.91], [-4.21, 4.87, 33.73], [-1.66, 2.28, 33.75], [1.45, 3.99, 33.18], [-2.33, 5.44, 33.04], [-1.18, 2.81, 32.09], [-1.46, 7.79, 31.93], [-1.88, 5.97, 31.37], [0.73, 3.34, 31.41], [-0.21, 5.4, 31.18], [1.36, 1.38, 31.17], [-2.77, 4.66, 30.38], [2.3, 4.2, 30.27], [-2.07, 2.72, 30.17], [-10.12, 10.67, 30.12], [-1.81, 7.11, 29.6], [-0.19, 3.2, 29.58], [-9.57, 11.16, 28.53], [0.77, 5.68, 28.33], [0.59, 3.91, 28.11], [-2.9, 6.91, 27.9], [2.1, 3.09, 27.62], [-0.59, 3.65, 26.86]], "largest_force_eV_per_A": 0.059}, "notes_on_the_results": {"warnings": ["The joined cell has rearranged, moving an atom of Sr in SrO₂ by 1.3 Å and an atom of O in MgWO₄ by 1.7 Å, and another search could end elsewhere.", "The crystals have begun to react or mix, and the values include that. These atoms have lost at least half of their shortest bonds to their own crystal, and are bonded to the other: 1 O of MgWO₄ (from Mg to Sr).", "Alone, the slab of MgWO₄ has rearranged, moving an atom of O by 1.7 Å. Its bare levels are that slab's, and the work is measured against it."]}, "run_times": ["structure search with the learned potential PET-MAD and D3 (252 atoms): 1,171 s on 16 vCPUs (AMD EPYC).", "r²SCAN+rVV10 potentials and edges of a bulk crystal in our DFT code, 2 runs (3 to 12 atoms): 5 to 7 s each on 16 vCPUs (AMD EPYC, Intel Xeon).", "HSE06 band edges of a bulk crystal in our DFT code, 2 runs (3 to 12 atoms): 8 to 13 s each on 16 vCPUs (AMD EPYC, Intel Xeon).", "r²SCAN+rVV10 relaxation of a slab in our DFT code, 5 runs (108 to 252 atoms): 94 to 1,780 s each on 16 vCPUs (AMD EPYC, Intel Xeon).", "r²SCAN+rVV10 single point of a slab in our DFT code, 5 runs (108 to 252 atoms): 47 to 538 s each on 16 vCPUs (AMD EPYC)."]}